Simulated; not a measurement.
{"film": "amorphous In–Zn oxide (In:Zn = 1:3)", "defect": "an added N₂ molecule", "series": "N₂ molecules in amorphous In–Zn oxide (In:Zn = 1:3), from site to site", "method": "Plane-wave PAW DFT in our DFT code, at the one k-point (¼, ¼, ¼) and at the film's own fixed lattice. r²SCAN found the structures, with the middle of a smooth cutoff at 330 eV in the searches and then at 540 eV. HSE06, DD-PBE0 and HISS are single points at those structures, at 510 eV. DD-PBE0 has 1/ε∞ = 0.252 of exact exchange, by the film's calculated ε∞, and HISS is a double range-separated hybrid. An even number of electrons was relaxed without spin, and then tested for a lower magnetic state in r²SCAN, but not in the hybrids. \"HSE06, relaxed\" is no single point, but has each structure converged again in HSE06. At each charge DFT relaxed starting structures about the site. Where a first round of those gave a form of the wanted sort, with an even number of electrons, a learned potential proposed more. The lowest form of that sort was taken, which needn't be the lowest in the cell. Where hops were searched, it then settled, step by step, into any lower minimum that it reaches with its charge kept, either over less than 0.2 eV or, if that minimum is no hop away, by a way no higher than its lowest hop. The film wasn't annealed about it. Only whole, neutral N₂ was searched. The first starts lay within about 3.5 Å of the chosen O, and were followed wherever they relaxed to. No dispersion correction was added, which would lower a molecule's energy in the film. Its turning and rattling are treated as harmonic vibrations, which is crude in a wide void. A formation energy counts from the free molecule at rest. The edges are from a 2×2×2 mesh through Γ. Electrons that spread over more than a quarter of the atoms are the band's, and give no value. Atoms' charges and spins, lengths and harmonic wavenumbers are r²SCAN's, the last with all but the defect's own atoms held. A free energy adds the ideal gases, those atoms' modes and an O₂'s spin states, less the chosen O's three modes for each O of the film that those atoms include or replace, and no other change in the film's vibrations or edges. To see whether the glass itself had relaxed, each of r²SCAN's forms was undone and relaxed, which can miss a gain. A form one hop away wasn't, and may include one. It's the end of a hop that was recorded, and others may end lower. In, Ga and Zn count as bonded to O, F or N within 2.65, 2.35 and 2.5 Å, and to Cl within 0.35 more. Two anions are bonded within 2.1 Å, or 2.3 with Cl. A metal's count of O leaves out an added O₂. Its bond to O is broken or made if it passes that length by 0.15 Å on both sides. Coordinates are in Å from the middle of the defect's anions, or from the O that has most of a lone hole, as are a form's distances to the chosen site and to other forms. The film's change leaves out any atom that is added or taken out, with its bonds.", "film's_making": "The film is modelled by 7 cubic, periodic and stoichiometric cells of 153 atoms, with no surface and no hydrogen of their own. A learned potential cooled each from a melt, at 30 K/ps from 1,900 to 700 K, at no pressure. Most compositions were cooled more slowly, but those like this one then tend to crystallise. 3 more of this film's cells were dropped for beginning to crystallise. r²SCAN relaxed the cells to zero pressure, though a cube keeps a shear stress of about 1 GPa, and aged them: it put a vacancy (neutral, and +2) or a proton at each O, or a hydride beside each metal atom, relaxed, undid that and relaxed again, and kept any form that was over 0.04 eV lower with no O–O or metal–metal bond. A wider search can still find lower ones. A sputtered or ALD film isn't made so, and its structure may differ.", "known_errors": "At 30 sites of ten such defects in three compositions, r²SCAN's search was repeated with up to twice the starts and other random shakes. Of their 55 forms, 51 kept their energy within 0.05 eV. The other four differed by 0.3 to 0.5 eV (20 to 35% of r²SCAN's mean gap), two each way, so a search can miss a lower form. In cells four times as large, relaxed again in r²SCAN at the lower cutoff and with no new search, 55 formation energies moved by 0.13 eV, and 39 levels by 0.12 (root mean squares; both about 9% of that gap). Those of charged added O, of two holes and of two trapped electrons moved by up to 0.5. At the same structures, 16 r²SCAN levels differed in VASP by 0.04 eV, and 47 formation energies by 0.08 (root mean squares; 3 and 6% of that gap).", "lab_check": "No energy or level of this defect in an amorphous film was compared with a measurement, so those and their trends with composition are unchecked.", "cell": {"atoms": "In18 Zn54 O81", "side_Å": 12.36, "film's_density_g/cm³": 6.03}, "site": "cell 4, site 146, an O that was chosen beside its cell's widest void", "cell's_gap_eV": {"r²SCAN": 1.01, "HSE06": 2.14, "DD-PBE0": 2.85, "HISS": 3.04, "HSE06, relaxed": 2.18}, "charges": [{"charge": "0", "starting_structures": "27", "it_is": "an N₂ molecule", "bonds": ["N–N at 1.096 Å"], "its_anions": [{"atom": "N", "its_metals_(and_how_many_O_each_has)": "In at 2.47 Å (5 O)", "Bader_charge_e": -0.05}, {"atom": "N", "its_metals_(and_how_many_O_each_has)": "Zn at 2.18 Å (3 O)", "Bader_charge_e": -0.06}], "from_the_chosen_site_Å": 2.8, "film's_change": {"furthest_move": "Zn by 2.02 Å", "move_over_0.5_Å": "5 Zn, 4 O and 1 In", "bonds_broken": "5 Zn–O", "bonds_made": "2 In–O and 5 Zn–O"}, "atoms_within_3.5_Å_xyz": "N 0.01 0.37 0.40; N -0.01 -0.37 -0.40; Zn -1.43 -1.62 -1.49; O -0.41 1.93 -1.90; In 0.89 -0.18 2.64; O 2.42 -0.41 -1.35; Zn 1.75 1.30 -1.94; O -2.75 -0.29 -1.29; O -1.52 -2.65 0.21; O 2.57 -0.81 1.57; O -1.05 0.60 3.02; In -2.49 1.80 -1.19; Zn 2.67 -2.02 -0.02; O -2.26 2.43 0.91", "its_own_atoms'_wavenumbers_cm⁻¹": [2352, 272, 238, 175, 129, 105], "formation_energy_eV": {"r²SCAN": 1.28, "HSE06": 1.88, "DD-PBE0": 1.86, "HISS": 1.82, "HSE06, relaxed": 1.88}, "to_add_for_a_free_energy_eV": {"against": "1 bar of N₂"}}], "notes": ["At charge 0, this is the form into which it settled while its hops were searched, 0.45 eV under the first search's lowest in r²SCAN.", "At charge 0, the film doesn't go back once the defect is undone, but in r²SCAN stays 0.57 eV over where it began."], "note_on_the_runs": "A run of rough relaxations has up to four, with the time of all and the steps of the longest.", "run_times": ["rough r²SCAN relaxations of a search, in our DFT code, 9 runs (153 to 155 atoms): 57 to 1,002 s each on 4 vCPUs (AMD EPYC, Intel Xeon).", "relaxations with a learned potential, and not DFT (155 atoms): 5 s on one shared H100.", "r²SCAN relaxation and single point, in our DFT code, 4 runs (153 to 155 atoms): 130 to 382 s each on 8 vCPUs (AMD EPYC, Intel Xeon).", "single points in HSE06, DD-PBE0, HISS, with the search for lower states, in our DFT code, 2 runs (155 atoms): 37 to 72 s each on one H100.", "HSE06 relaxation and single point, in our DFT code, 2 runs (155 atoms): 25 s each on one H100.", "r²SCAN force constants by finite differences, in our DFT code, 3 runs (153 to 155 atoms): 251 to 598 s each on 8 vCPUs (AMD EPYC, Intel Xeon).", "the molecule N₂ in each method, with its modes, in our DFT code (2 atoms): 166 s on 8 vCPUs (AMD EPYC).", "rough r²SCAN relaxations of a search, in our DFT code (153 atoms): 7 s on one H200.", "r²SCAN relaxation and single point, in our DFT code (153 atoms): 16 s on one H200.", "single points in HSE06, DD-PBE0, HISS, with the search for lower states, in our DFT code (153 atoms): 40 s on one H200.", "HSE06 relaxation and single point, in our DFT code (153 atoms): 24 s on one H200.", "single points in r²SCAN, HSE06, DD-PBE0, HISS, with the search for lower states, in our DFT code (153 atoms): 109 s on one H200.", "single points in HSE06, with the search for lower states, in our DFT code (153 atoms): 31 s on one H200."]}